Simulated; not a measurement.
{"material": "amorphous Ge₂₅Te₄₉.₅Se₂₅.₅", "family": "chalcogenide glasses", "design": {"Ge": 25, "As": 0, "Sb": 0, "Si": 0, "Ga": 0, "chalcogens": {"Te": 66, "Se": 34}}, "nominal_atomic_percent": {"Ge": 25, "Te": 49.5, "Se": 25.5}, "method": "One small cell of this glass, which a learned potential quenched from the melt. r²SCAN-D3 in the DFT code relaxed the atoms without spin, in a cell whose volume the potential had set, and HSE06 was run on the result. A gap lies between a cell's highest filled and lowest empty levels at Γ. The gap without tail states leaves about four orbitals per hundred atoms out of each band. The formation energy is from the elements' crystals, with no correction. The quench is many orders of magnitude faster than any real melt's, and the glass has no hydrogen or pores, so a deposited film may be denser or lighter. This composition may crystallise or unmix when it is really melted. In tests r²SCAN-D3 lowered the potential's resting cells by 20 to 75 meV/atom, so the potential's structures are approximate.", "check_against_measurements": "None of these values has been checked against measurements.", "atoms_in_the_cell": {"Ge": 20, "Se": 20, "Te": 39}, "shows_crystalline_order": false, "formation_energy_ev_per_atom": -0.013, "r2scan_gap_ev": 0.47, "r2scan_gap_without_tail_states_ev": 1.041, "hse06_gap_ev": 0.749, "hse06_gap_without_tail_states_ev": 1.437, "relaxation": {"converged": true, "steps": 27, "energy_change_ev": -1.906, "largest_force_left_ev_per_angstrom": 0.054}, "structure_from_the_learned_potential": {"cubic_cell_side_angstrom": 13.956, "positions_angstrom": {"Ge": [[5.08, 9.218, 12.104], [6.94, 6.503, 10.423], [12.561, 12.721, 7.0], [12.266, 8.739, 6.414], [10.016, 4.565, 2.358], [0.461, 4.813, 0.427], [10.614, 9.661, 9.409], [13.746, 11.757, 1.203], [13.702, 3.785, 3.767], [3.221, 3.478, 2.846], [7.024, 3.484, 12.276], [12.114, 9.926, 12.462], [11.523, 6.866, 0.263], [8.436, 1.049, 13.585], [11.382, 4.047, 6.009], [2.996, 2.533, 13.139], [4.585, 5.813, 10.272], [13.873, 0.63, 8.341], [2.124, 10.95, 7.844], [1.006, 10.144, 4.374]], "Se": [[13.604, 2.87, 1.588], [4.043, 11.343, 11.631], [1.842, 4.698, 4.357], [10.705, 11.34, 11.188], [12.72, 9.401, 4.16], [11.791, 10.426, 0.834], [13.632, 6.877, 7.088], [9.918, 8.309, 6.249], [13.78, 6.988, 1.152], [2.98, 4.592, 0.603], [0.461, 10.218, 11.953], [8.587, 1.94, 11.364], [12.05, 1.042, 9.875], [10.524, 1.027, 0.667], [11.584, 7.659, 11.968], [12.891, 2.273, 5.434], [10.788, 4.604, 0.103], [6.935, 2.677, 0.546], [12.843, 10.43, 8.084], [7.791, 5.729, 12.485]], "Te": [[0.666, 2.043, 12.026], [6.151, 13.009, 7.762], [2.209, 8.185, 5.614], [6.326, 13.902, 5.065], [3.414, 1.023, 7.943], [5.274, 2.618, 5.969], [4.36, 7.522, 1.865], [9.588, 2.112, 3.126], [7.407, 12.602, 13.713], [3.823, 0.388, 0.427], [9.742, 8.207, 1.631], [11.948, 5.283, 8.232], [2.794, 0.904, 2.898], [7.072, 11.282, 3.967], [13.104, 13.584, 2.989], [8.946, 12.29, 2.314], [5.924, 9.416, 0.622], [11.146, 12.631, 4.681], [4.828, 10.655, 7.307], [0.02, 4.696, 11.818], [8.023, 6.218, 2.544], [3.955, 5.632, 7.737], [10.421, 13.741, 8.355], [8.139, 5.364, 8.415], [0.384, 12.658, 12.777], [5.622, 4.069, 3.624], [1.849, 13.156, 9.609], [1.889, 10.422, 1.943], [4.645, 8.734, 4.358], [6.342, 6.742, 6.846], [7.168, 9.07, 10.523], [6.058, 12.782, 11.094], [8.956, 3.188, 5.735], [11.856, 5.737, 3.969], [4.648, 3.228, 11.08], [3.191, 7.455, 11.702], [1.38, 2.867, 8.059], [1.439, 12.399, 5.637], [9.06, 10.491, 7.31]]}}, "structure_relaxed_by_dft": {"cubic_cell_side_angstrom": 13.956, "positions_angstrom": {"Ge": [[4.909, 9.199, 12.167], [6.84, 6.497, 10.548], [12.795, 12.828, 6.762], [12.498, 8.849, 6.484], [9.784, 4.496, 2.589], [0.22, 4.864, 0.433], [10.856, 9.71, 9.436], [13.897, 11.764, 1.244], [13.467, 3.725, 3.75], [3.096, 3.66, 2.746], [6.775, 3.418, 12.444], [12.066, 9.943, 12.498], [11.402, 6.926, 0.464], [8.225, 0.933, 13.662], [11.118, 3.653, 6.237], [2.845, 2.573, 13.069], [4.447, 5.892, 10.271], [0.215, 0.505, 8.303], [2.324, 10.93, 7.861], [1.321, 10.092, 4.295]], "Se": [[13.458, 2.868, 1.546], [3.782, 11.292, 11.847], [1.581, 4.797, 4.17], [10.603, 11.316, 11.271], [13.036, 9.307, 4.213], [12.01, 10.309, 0.892], [13.769, 6.91, 7.239], [10.144, 8.425, 6.399], [13.671, 6.962, 1.358], [2.747, 4.661, 0.478], [0.376, 10.369, 11.834], [8.049, 1.7, 11.374], [12.435, 0.623, 9.97], [10.392, 0.747, 0.509], [11.519, 7.626, 12.124], [12.792, 2.096, 5.29], [10.65, 4.684, 0.347], [7.05, 2.8, 0.741], [13.019, 10.616, 8.08], [7.509, 5.635, 12.628]], "Te": [[0.478, 2.136, 12.052], [6.304, 13.119, 6.94], [2.557, 8.204, 5.535], [6.132, 12.995, 4.194], [3.732, 1.251, 7.505], [5.571, 2.361, 5.094], [4.355, 7.751, 2.27], [9.312, 1.982, 3.236], [7.026, 12.606, 0.15], [4.134, 0.552, 0.192], [9.905, 8.273, 2.131], [12.144, 5.221, 8.229], [2.839, 1.07, 2.653], [7.749, 10.798, 3.803], [13.143, 13.649, 2.925], [9.304, 12.467, 2.008], [6.13, 8.869, 0.498], [11.188, 12.631, 4.546], [5.081, 10.731, 7.591], [13.724, 4.773, 11.826], [7.956, 6.36, 2.596], [3.927, 5.526, 7.743], [10.753, 0.183, 8.08], [8.059, 5.313, 8.628], [0.246, 12.724, 12.787], [5.173, 4.848, 3.835], [2.405, 13.308, 9.31], [2.117, 10.463, 1.842], [5.013, 9.262, 4.789], [6.35, 6.677, 6.947], [7.007, 9.058, 10.623], [5.547, 13.107, 11.459], [8.346, 2.878, 5.743], [11.612, 5.539, 4.268], [4.472, 3.263, 11.012], [2.963, 7.499, 11.632], [1.424, 2.843, 7.92], [1.668, 12.32, 5.593], [9.365, 10.661, 7.42]]}}, "run_times": ["a learned potential's quench at 0.5 K/ps in LAMMPS, 4 melts to a run, 4 runs (400 atoms): 5,536 to 6,316 s each on 4 vCPUs (AMD EPYC).", "a learned potential's quench of 6 small cells in LAMMPS (79 atoms): 238 s on 4 vCPUs (AMD EPYC).", "r²SCAN-D3 relaxation, 6 runs (79 to 81 atoms): 260 to 714 s each on 16 vCPUs (AMD EPYC, Intel Xeon).", "r²SCAN-D3 single point, 6 runs (79 to 81 atoms): 12 to 42 s each on 16 vCPUs (AMD EPYC, Intel Xeon).", "HSE06 single point, 6 runs (79 to 81 atoms): 35 to 123 s each on 16 vCPUs (AMD EPYC, Intel Xeon)."]}